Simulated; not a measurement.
{"reaction": "TaF5 + HCOOH → Ta(HCOO)F4 + HF", "what": "Protolysis in the gas: the HCOO of HCOOH takes the place of F on Ta, and that leaves with its H.", "abbreviations": {"HCOO": "formate"}, "about": "One reaction of two uncharged molecules in the gas. The first is a precursor for atomic layer or chemical vapour deposition, a fragment of one or the product of its earlier exchanges, and the other a co-reactant, etchant, by-product or radical that it may meet. Such reactions run where doses overlap, and are only analogues of those on a surface. The reaction was listed by rule, so the same pair may react faster in another way, and its molecules may never have been made. Each is taken as a monomer, though some, such as BH3 and many of Al's, dimerise. Formulas show which atoms are joined, and no multiple bonds.", "method": {"program": "PySCF 2.15.1, in Gaussian basis sets with density fitting. Elements beyond Kr have scalar-relativistic core potentials, and lighter ones no relativity.", "search": "The learned potential OrbMol-v2 searched each molecule's shapes, conformers and spins. It sought the path from random guesses with the bonds half made, and by drawing the free molecules together, and followed each saddle down on both sides. Isomers of one complex are taken to interconvert freely.", "structures": "The lowest few forms of each molecule and the lowest path's saddles were relaxed in ωB97X-D3(BJ), in def2-TZVP with def2-SVP on C and H. So were that path's intermediates, and the reactants' complex and the deepest one where the potential binds them by over 34 kJ/mol, in one whole spin. That functional also gave the harmonic vibrations (by finite differences), the dipoles, the Mayer bond orders and the Hirshfeld charges, whose free atoms are spherical, spin-restricted Hartree–Fock ones.", "energies": "Single points on those structures in def2-TZVPD, with no counterpoise correction. ωB97M-V is the main method, and each molecule has the spin that is lowest in it. Open shells are unrestricted, and so is a singlet saddle, pair's complex or molecule with a partly filled d shell, where ωB97X-D3(BJ) finds that lower. Those states were tested for stability only in that functional, from which the others start. The d⁰ molecules of Cr, Ru and Os were tested too, unless a doubt says otherwise, but are taken as open shells only where all four functionals prefer that by 8 kJ/mol or more, since exact exchange favours it. Other singlet molecules are restricted and untested. r²SCAN has no exact exchange, and usually puts barriers too low. Spin–orbit coupling is left out, but for the levels of free O, OH and halogen atoms, which are from separate first-order PBE0 runs in our DFT code.", "CCSD(T)": "On restricted Hartree–Fock orbitals with a frozen core, in def2-TZVPP, plus MP2's change on going to def2-QZVPP. It isn't extrapolated to a complete basis. Transition metals' outer s and p shells, and the d shells of Ga to Br and In to I, are correlated in these valence bases with no counterpoise correction, which overbinds their saddles and complexes (by up to 26 kJ/mol, or 39%, in a few tests in MP2).", "thermal_terms": "Ideal gases at 1 bar, of rigid rotors with unscaled harmonic vibrations, each in one conformer. The entropy of modes under about 100 cm⁻¹ is damped by Grimme's formula. All the methods share these terms.", "rates": "Transition-state theory from the free reactants over each saddle, with Eckart's tunnelling. That is in series with their meeting, as hard spheres 5 Å across, and with the products' parting, by detailed balance with such a meeting (or for a single product, with its falling apart at kT/h). They're forward rates, in the limit of high pressure, with any complex in a steady state. An error of 10 kJ/mol changes one eightfold at 300 °C. The shared entropies' error can be tenfold too, and isn't in the spread."}, "known_errors": ["Against measurements on small molecules, ωB97M-V missed three of our five marks. Its reaction enthalpies are off by 7 kJ/mol on average (8%) in 27 cases with no transition metal, which passed, and by 20 (24%) in 14 with one, which missed. Its 16 rates of abstraction are off threefold on average, which passed. Its 12 other rates are off twentyfold, and their changes between like cases by 106%, which missed. The worst are its only two of transition metals: Ti(NMe2)4 with NH3 is ten million times too slow, for no known reason, and Fe(CO)4 with H2, which changes spin, 20,000 times too fast. Its 20 activation energies are off by 7 kJ/mol (42%), which missed. In that order CCSD(T), which lacks that Ti case, is off by 6%, 16%, elevenfold, eightfold and 21%. Four more cases have no calculated rate. Nearly all the rates are of silanes and germanes, and none is of Mo, W, Ru, Rh or Ir, nor of an exchange between centres, a silylation, an addition to an oxo or a transfer of O.", "In 47 random cases with a rate, most of them small, a separate search from other random starts gave one over ten times higher in 1 (2%), by 300,000 times, and over ten times lower in 2.", "DFT refines only the potential's lowest saddle for a stage, unless that fails. "], "molecules": {"TaF5": {"spin": "singlet", "reacting_bonds": ["Ta–F 1.85 Å, order 1.07"], "charges_e": ["Ta +1.04"], "dipole_D": 0.01, "symmetry_number": 6}, "HCOOH": {"spin": "singlet", "reacting_bonds": ["H–O 0.97 Å, order 0.95"], "dipole_D": 1.52, "symmetry_number": 1}, "Ta(HCOO)F4": {"spin": "singlet", "reacting_bonds": ["Ta–O 2.16 Å, order 0.57; summed over that group's 2 donor atoms, 1.14"], "charges_e": ["Ta +0.94"], "dipole_D": 2.43, "symmetry_number": 2}, "HF": {"spin": "singlet", "reacting_bonds": ["H–F 0.93 Å, order 0.97"], "dipole_D": 1.9, "symmetry_number": 1}}, "reaction_enthalpy_at_298_K_kJ_mol": {"ωB97M-V": -2.6, "PW6B95-D3(BJ)": 0.6, "PBE0-D3(BJ)": 3.8, "r²SCAN-D4": 3.9, "CCSD(T)": -11.8, "range": "15.7 kJ/mol, of values near zero", "signs": "differ"}, "of_which_zero_point_kJ_mol": -6.1, "reaction_entropy_at_298_K_J_mol_K": -29.2, "ωB97M-V_reaction_free_energy_at_1_bar_kJ_mol": {"100 °C": 8.3, "200 °C": 11.1, "300 °C": 13.6, "400 °C": 15.9}, "paths": [{"whole_spin": "singlet", "tries": 192, "path": "The lowest found. A lower one may exist.", "stages": [{"saddle_between": "the reactants' complex and the products' complex, by descents in DFT", "imaginary_mode_cm-1": "171i", "enthalpy_over_the_free_reactants_at_298_K_kJ_mol": {"ωB97M-V": -15.5, "PW6B95-D3(BJ)": -10.4, "PBE0-D3(BJ)": -6.3, "r²SCAN-D4": -15.9, "CCSD(T)": -18.9, "range": "12.6 kJ/mol, 94% of their mean size", "signs": "agree"}, "of_which_zero_point_kJ_mol": 2.1, "entropy_at_298_K_J_mol_K": -178.0, "parting": ["Ta–F 2.30 Å, order 0.31", "H–O 1.56 Å, order 0.09"], "forming": ["Ta–O 2.13 Å, order 0.60; summed over that group's 2 donor atoms, 0.84", "H–F 0.97 Å, order 0.83"], "charge_on_the_first_reactants_atoms_e": -0.01, "structure_Å": "Ta 0.00 0.00 0.00; F 0.70 -1.23 1.22; F -1.55 -0.81 -0.57; F -0.17 1.74 -0.65; F 2.14 0.80 0.27; F 0.87 -0.68 -1.50; O -1.28 0.62 1.59; C -0.53 1.32 2.34; H -0.97 1.77 3.25; O 0.68 1.50 2.07; H 1.88 1.24 1.10"}], "lowest_complexes_found": [{"what": "the reactants' complex", "enthalpy_over_the_free_reactants_at_298_K_kJ_mol": {"ωB97M-V": -112.6, "PW6B95-D3(BJ)": -105.1, "PBE0-D3(BJ)": -105.2, "r²SCAN-D4": -111.1, "range": "7.5 kJ/mol, 7% of their mean size", "signs": "agree"}, "entropy_at_298_K_J_mol_K": -163.1, "parting": ["Ta–F 1.95 Å, order 0.78", "H–O 1.00 Å, order 0.88"], "forming": ["Ta–O 2.20 Å, order 0.41", "H–F 1.62 Å, order 0.10"], "charge_on_the_first_reactants_atoms_e": -0.22}]}], "rates": {"°C": [100, 200, 300, 400], "log10_rate_constant_cm3_per_molecule_and_s": {"ωB97M-V": [-13.5, -13.8, -13.9, -13.9], "PW6B95-D3(BJ)": [-14.2, -14.3, -14.3, -14.3], "PBE0-D3(BJ)": [-14.8, -14.8, -14.7, -14.6], "r²SCAN-D4": [-13.5, -13.7, -13.8, -13.9], "CCSD(T)": [-13.0, -13.4, -13.5, -13.6], "range": [1.8, 1.4, 1.2, 1.0]}, "ωB97M-V_log10_chance_per_collision": [-4.1, -4.4, -4.5, -4.6], "ωB97M-V_limited_at_300_°C_by": "a saddle", "ωB97M-V_tunnelling_factor_at_the_highest_saddle": [1.0, 1.0, 1.0, 1.0]}, "doubts": ["Some of these results are doubtful; see the notes after them."], "notes_on_the_results": {"doubts": ["Its highest saddle lies below the free reactants in electronic energy, where transition-state theory overstates the rate. No barrier was sought on the way into the complex before it."]}, "run_times": ["search over shapes, conformers and spins, with the learned potential OrbMol-v2, 4 runs (2 to 9 atoms): 12 to 46 s each on 4 vCPUs (AMD EPYC).", "ωB97X-D3(BJ) relaxations and vibrations, and single points in four functionals, in PySCF, 2 runs (6 to 9 atoms): 149 to 579 s each on 8 vCPUs (AMD EPYC).", "ωB97X-D3(BJ) relaxations and vibrations, and single points in four functionals, in PySCF, 2 runs (2 to 5 atoms): 10 to 63 s each on 4 vCPUs (AMD EPYC).", "search for a reaction's path, with the learned potential OrbMol-v2, 2 runs (11 atoms): 120 to 596 s each on 16 vCPUs (AMD EPYC, Intel Xeon).", "ωB97X-D3(BJ) saddle search and vibrations, and single points in four functionals, in PySCF (11 atoms): 1,590 s on 8 vCPUs (AMD EPYC).", "ωB97X-D3(BJ) relaxation of a complex, its vibrations, and single points in four functionals, in PySCF (11 atoms): 733 s on 8 vCPUs (Intel Xeon).", "CCSD(T) in a triple-zeta basis, and MP2 in that and a quadruple-zeta one, in PySCF (11 atoms): 1,717 s on 32 vCPUs (AMD EPYC).", "CCSD(T) in a triple-zeta basis, and MP2 in that and a quadruple-zeta one, in PySCF (6 atoms): 641 s on 8 vCPUs (AMD EPYC).", "CCSD(T) in a triple-zeta basis, and MP2 in that and a quadruple-zeta one, in PySCF, 2 runs (2 to 5 atoms): 4 to 26 s each on 4 vCPUs (AMD EPYC).", "CCSD(T) in a triple-zeta basis, and MP2 in that and a quadruple-zeta one, in PySCF (9 atoms): 1,458 s on 16 vCPUs (AMD EPYC)."]}